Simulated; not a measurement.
{"property": "ideal shear strength", "host": "TaN", "host_structure": "ε-phase", "load": "shear on (1 1 -2 0) along [0 0 0 1]", "series": ["Ideal strengths of ε-phase TaN", "The ideal strength of ε-phase crystals in shear on (1 1 -2 0) along [0 0 0 1]"], "definition": "The crystal's (1 1 -2 0) planes, whose normal is z, are sheared evenly towards [0 0 0 1], which is x, with its atoms and the other five stresses relaxed. The ideal strength is the first peak of the true stress against the engineering strain, along a path that keeps the cell's periodicity and the symmetry that the load leaves. It is an upper bound for a crystal with no defects, and real ones usually fail far below it.", "method": "r²SCAN, PBEsol and RPBE each relaxed the crystal and followed its own path, in VASP 6.6.1 (a patched build), in a cell of 6 atoms with 1,944 k-points and Methfessel–Paxton smearing of 0.2 eV. All values are from plane waves to 600 eV and the PAW datasets Ta_sv_GW and N_GW_new. Stresses were corrected for the basis's Pulay stress. An optimiser of ours relaxed whatever the load's symmetry leaves free, until what was left should change the stress by about 1% or 0.02 GPa, though a point, even the peak, can be some 6% high where the crystal is about to give way. The highest point was then nudged, within that symmetry, and relaxed again more tightly. A fall of under 2% or 0.12 GPa isn't counted as a peak. The peak is the highest calculated point, so its strain can be off by half a step, and its stress can be about 2% low. The runs had no spin, and at the highest stress a start from parallel moments found no lower state. r²SCAN's path was tested near its highest stress, and further back if it was unstable there. The test took the phonons by finite displacements (Phonopy), at the 2 wavevectors of a supercell of 12 atoms with 264 k-points, and long waves in every direction from the elastic constants under that stress. It misses instabilities at other wavevectors, and any that has healed by that strain. Wavevectors are in the conventional cell's reciprocal vectors. There is no spin–orbit coupling, zero-point motion or temperature.", "known_errors": "On the cases calculated so far, the main method missed its check against published measurements, most of them taken from abstracts or at second hand: a crystal's lowest limit in shear differed from the stress at an indenter's first pop-in by 38% (1.9 GPa) at the median of 22 crystals, and was the higher in 12, and the order was right in 83% of the pairs whose measurements differ by over 30%. In a sample of cases, a finer k-mesh with less smearing moved most peaks by under 1%, but several metals' by up to 7%. Where a curve pauses, the mesh can also decide whether that pause counts as the first peak, and so change the value severalfold. Single points in a second code, our DFT code, on the same structures gave most peak stresses within 2%, and all over 1 GPa within 6%. A metal's first slope is less certain than its peak. ", "peak_stress_GPa": {"r2SCAN": 26.4, "PBEsol": 26.7, "RPBE": 22.8}, "agreement": "The methods span 3.9 GPa, or 15% of their mean size.", "strain_at_the_peak_percent": {"r2SCAN": 17.5, "PBEsol": 17.5, "RPBE": 17.5}, "how_the_path_ends": {"r2SCAN, PBEsol and RPBE": "The stress passes through a smooth peak."}, "earlier_instability": "In r²SCAN no tested phonon or long wave is clearly unstable at a strain of 17.5%, where the stress is 100% of its highest.", "peak_stress_over_modulus_under_this_load_r2SCAN": 0.129, "unstrained_crystal": {"space_group": "P-62m (189)", "conventional_cell_to_which_the_indices_refer": {"r2SCAN": {"a_ang": 5.201, "c_ang": 2.909, "gamma": 120.0}, "PBEsol": {"a_ang": 5.182, "c_ang": 2.896, "gamma": 120.0}, "RPBE": {"a_ang": 5.252, "c_ang": 2.936, "gamma": 120.0}}, "modulus_under_this_load_from_the_elastic_constants_r2SCAN_GPa": 204, "the_same_from_a_parabola_through_the_path's_first_three_points_r2SCAN_GPa": 204, "structure_r2SCAN": {"cell_ang": [[0.0, 4.504, 2.6], [0.0, -4.504, 2.6], [2.909, 0.0, 0.0]], "atoms_ang": ["Ta 0.000 0.000 0.000", "Ta 1.455 -1.501 2.600", "Ta 1.455 1.501 2.600", "N 0.000 1.768 1.020", "N 0.000 -1.768 1.020", "N 0.000 0.000 3.160"]}}, "path_r2SCAN": {"columns": ["strain_percent", "stress_GPa", "energy_meV_per_atom", "volume_change_percent", "strain_along_z_percent", "the_Ta–N_bond_that_stretches_most_ang"], "rows": ["0.0 | 0.0 | 0.0 | 0.0 | 0.0 | 2.164", "1.4 | 2.85 | 1.4 | 0.0 | 0.0 | 2.179", "3.5 | 7.07 | 8.8 | 0.1 | 0.1 | 2.202", "7.0 | 13.8 | 34.7 | 0.4 | 0.4 | 2.245", "10.5 | 19.7 | 76.3 | 0.9 | 0.8 | 2.299", "14.0 | 24.3 | 130.9 | 1.6 | 1.5 | 2.369", "17.5 | 26.4 | 193.8 | 2.5 | 2.4 | 2.477", "19.2 | 26.1 | 225.9 | 3.1 | 3.0 | 2.543", "21.0 | 25.0 | 256.6 | 3.8 | 3.5 | 2.614"]}, "tests_of_stability_r2SCAN": {"columns": ["strain_percent", "lowest_phonon", "stiffness_of_the_softest_long_wave_GPa"], "rows": ["17.5 | 3.20 THz at q = (0, 0, 0.5) | 7.4"]}, "path_PBEsol_strain_percent_and_stress_GPa": "0.0 0.0; 1.4 2.84; 3.5 7.07; 7.0 13.8; 10.5 19.7; 14.0 24.5; 17.5 26.7; 19.2 26.5; 21.0 25.1", "path_RPBE_strain_percent_and_stress_GPa": "0.0 0.0; 1.4 2.51; 3.5 6.23; 7.0 12.1; 10.5 17.3; 14.0 21.3; 15.8 22.5; 17.5 22.8; 19.2 22.3; 21.0 21.3", "at_the_highest_stress_r2SCAN": {"space_group": "Cm (8)", "stresses_xx_yy_zz_yz_xz_xy_GPa_tension_positive": [0.03, 0.01, 0.02, 0.0, 26.4, 0.0], "bonds_in_the_cell_with_their_lengths_unstrained_and_here_ang": ["2 Ta–N: 2.16 to 2.48", "2 Ta–N: 2.16 to 2.24", "1 Ta–N: 2.04 to 2.08", "2 Ta–N: 2.16 to 2.20", "2 Ta–N: 2.04 to 2.04", "2 Ta–N: 2.16 to 2.13", "2 Ta–N: 2.16 to 2.07", "2 Ta–N: 2.16 to 2.05"], "structure": {"cell_ang": [[0.455, 4.483, 2.663], [0.455, -4.483, 2.663], [2.925, 0.0, 0.0]], "atoms_ang": ["Ta -0.020 0.000 -0.011", "Ta 1.953 -1.485 2.692", "Ta 1.953 1.485 2.692", "N 0.159 1.757 1.006", "N 0.159 -1.757 1.006", "N 0.542 0.000 3.269"]}}, "run_times": ["r²SCAN relaxation of the crystal, in VASP (6 atoms): 400 s on 32 vCPUs (Intel Xeon).", "r²SCAN relaxations along the path, in VASP, 2 runs (6 atoms): 1,241 to 1,621 s each on 32 vCPUs (AMD EPYC).", "r²SCAN single point at the peak, and a trial of moments, in VASP (6 atoms): 482 s on 32 vCPUs (AMD EPYC).", "r²SCAN phonons and stiffness of the unstrained crystal, in VASP (36 atoms): 3,948 s on 32 vCPUs (Intel Xeon).", "r²SCAN phonons and stiffness of the strained crystal, in VASP (12 atoms): 4,368 s on 32 vCPUs (AMD EPYC).", "PBEsol relaxation of the crystal, in VASP (6 atoms): 101 s on 32 vCPUs (AMD EPYC).", "PBEsol relaxations along the path, in VASP, 2 runs (6 atoms): 332 to 1,491 s each on 32 vCPUs (AMD EPYC, Intel Xeon).", "RPBE relaxation of the crystal, in VASP (6 atoms): 130 s on 32 vCPUs (AMD EPYC).", "RPBE relaxations along the path, in VASP, 2 runs (6 atoms): 304 to 1,274 s each on 32 vCPUs (AMD EPYC, Intel Xeon)."]}